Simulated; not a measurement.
{"formula": "Rb2XeF8", "space_group": "Imm2", "property": "orbital make-up of the electronic states", "method": {"name": "r²SCAN, with Löwdin's projections of the states", "program": "our DFT code", "known_error": "In our tests on 61 crystals, our DFT code and VASP agreed within 0.05 eV on a centre and 1 point on a share nine times in ten, but another choice of orbitals often changes a share by 10 to 60% of itself, and typically moves a centre by 0.1 eV, or by 0.3 for an early metal's d and 0.7 for a metal's p."}, "notes": ["Our DFT code projects the states on free atoms' orbitals, made orthogonal by Löwdin's method, and our own script averages over energy, so counts and shares are approximate.", "A shell's centre is the mean energy of the middle 80% of its filled states, over all its element's atoms, and its marks are the means around their 10% and 90% points. Its count includes its share of the bonds, so a formally empty shell has one too.", "What a shell has below the lowest energy that is counted, as in the 2s bands of N, O and F, is left out, so its count can be short.", "Energies are from the valence-band top, and states are counted down to −12 eV, or −17 for Rb 4p. A shell may have gaps between its marks, so its centre is a mean and needn't be a level. Weight in a distant band can pull a mark far out, and the centre too.", "The shares of the highest filled and the lowest empty state are means over any states that are degenerate with them. Those within 0.3 eV can differ, since a flatter band nearby can outweigh that state.", "The rest of the states lies in shells that aren't named, such as most elements' outer s, or in no orbital, as between the atoms. Most metals' empty p shells aren't projected on, so their neighbours' counts and shares take in part of that weight.", "These states are calculated without spin–orbit coupling, which would split Rb 4p and Xe 5p.", "The remaining notes are on the crystal's structure and ground state.", "The gap of a halide in r²SCAN is typically 25 to 35% too narrow, by our tests.", "With spin–orbit coupling a gap in r²SCAN is usually too narrow, so it needn't be nearer the real one than the gap without."], "values": {"filled_shells": {"Rb 4p": {"electrons_per_atom": 6.0, "centre_eV": -7.13, "lower_mark_eV": -7.4, "upper_mark_eV": -6.5}, "Xe 5p": {"electrons_per_atom": 2.2, "centre_eV": -6.78, "lower_mark_eV": -7.4, "upper_mark_eV": -6.5}, "F 2p": {"electrons_per_atom": 5.5, "centre_eV": -1.99, "lower_mark_eV": -4.6, "upper_mark_eV": -0.7}}, "shares_within_0.3_eV_of_the_valence_band_top_percent": {"F 2p": 82, "the rest": 17}, "shares_within_0.3_eV_of_the_conduction_band_bottom_percent": {"Xe 5p": 49, "F 2p": 45, "the rest": 6}, "shares_of_the_highest_filled_state_percent": {"F 2p": 83, "the rest": 17}, "shares_of_the_lowest_empty_state_percent": {"Xe 5p": 50, "F 2p": 44, "the rest": 6}}, "structure": {"cell": {"a": 6.086, "b": 12.268, "c": 5.153}, "sites": [["Rb", "4d", 0, 0.3201, 0], ["Xe", "2a", 0, 0, 0.1249], ["F", "4c", 0.2725, 0, 0.3462], ["F", "4d", 0, 0.1434, 0.3381], ["F", "8e", 0.2036, 0.1013, 0.9203]], "relaxed_in": "r²SCAN", "starting_structure": "a guess, made by putting other elements into another crystal's structure, and relaxing or resizing it with learned potentials"}, "ground_state": {"method": "r²SCAN", "program": "our DFT code", "energy_above_hull_meV_per_atom": 0, "magnetic_order": "none"}, "notes_on_the_results": {"notes": ["The highest energy at which Rb 4p holds most of the states is −6.99 eV, and the next band begins 0.10 eV above that."]}, "run_times": {"this_property": ["Our DFT code, r²SCAN single point with density of states (11 atoms, 6×6×6 k-mesh, 12×12×12 k-mesh for the density of states): 54 s on 16 vCPUs (Intel Xeon)."]}}